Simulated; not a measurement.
{"material": "Pm-3m ScF₃(100) on Pm-3m BaSnO₃(100)", "family": "junctions of semiconductors and insulators", "design": {"substrate": "BaSnO3", "film": "ScF3", "fit": 1}, "method": "One abrupt interface between two stoichiometric slabs in vacuum, at 0 K, with the film strained to the substrate. Indices are on the axes of each space group's standard setting. Each crystal was relaxed beforehand in r²SCAN+rVV10 in VASP. The learned potential PET-MAD ranked its faces and endings, and with D3 chose the arrangement, and but for magnetic metals and some other magnets set the film's thinning and inner displacements and each slab's far face, which DFT holds as they are. r²SCAN+rVV10 in our DFT code (PAW, 480 eV, dipole correction) relaxed up to 6 Å on each side of the interface, and the same atoms of each slab alone, for up to three pairs of endings. The values are those of the pair with the highest work of separation less the cost of its two cuts, which is the potential's less what the bare slabs gain in DFT. Band edges are those of the unstrained bulk crystals in HSE06, plus any spin–orbit shift from r²SCAN in VASP, lined up by the atoms' potentials in each slab's middle, and followed to the interface along any field there.", "check_against_measurements": {"summary": "The valence offsets were compared with published measurements on 103 pairs, whatever face was measured, and the conduction offsets on 40, many of them derived from measured gaps. They were 0.91 and 0.93 eV off (root mean square). Half of the valence offsets were within 0.38 eV, but 19 missed by over 1 eV, and the worst by 3.9 eV. Sorted afterwards, those with a face that is said to be made neutral by a partly filled plane, or with a warning of a field, did no better than predicting no change, and those with a gap of over 6 eV were about 1.2 eV off. The work and the dipole are unchecked. About a fifth of the library was added after this comparison: most of its magnets, ordered alloys and semimetals, every crystal of over 24 atoms, and those with Pr, Nd or a noble gas.", "properties": {"valence offset": {"bar": "missed, with a mean error in a change of 0.92 eV, against a bar of 0.35 and 1.76 for predicting no change", "least_change_taken_as_resolved": "0.95 eV"}, "conduction offset": {"bar": "missed, with a mean error in a change of 0.70 eV, against a bar of 0.35 and 1.42 for predicting no change", "least_change_taken_as_resolved": "0.95 eV"}}}, "warnings": ["Nothing tests how far the two crystals would react in time, or whether this interface could be grown. Other faces, endings or oxygen contents can give very different values."], "caution": "Some of these results are doubtful; see the notes after them.", "substrate": {"formula": "BaSnO3", "space_group": "Pm-3m", "lattice_lengths_A": [4.123, 4.123, 4.123], "face": "(100)", "cells_in_the_ending": 1, "outer_planes_before_relaxing": "SnO₂, BaO at 2.1 Å", "on_the_relaxed_bare_face": "each element's outermost atom lies at a depth of 0.0 Å for O, 0.0 Å for Sn and 2.0 Å for Ba", "hse06_gap_eV": 2.58, "r2scan_rvv10_gap_without_spin_orbit_coupling_eV": 1.63, "spin_orbit_coupling_included": true, "bare_ionisation_energy_eV": 6.91, "bare_electron_affinity_eV": 4.33}, "film": {"formula": "ScF3", "space_group": "Pm-3m", "lattice_lengths_A": [4.032, 4.032, 4.032], "face": "(100)", "cells_in_the_ending": 2, "outer_planes_before_relaxing": "F, Sc₂F₄ at 2.0 Å", "on_the_relaxed_bare_face": "each element's outermost atom lies at a depth of 0.0 Å for F and 1.8 Å for Sc", "note": "The lattice lengths are the unstrained crystal's, and the bare levels the strained film's.", "hse06_gap_eV": 8.79, "r2scan_rvv10_gap_without_spin_orbit_coupling_eV": 6.98, "spin_orbit_coupling_included": false, "bare_ionisation_energy_eV": 11.76, "bare_electron_affinity_eV": 2.96}, "fit": "2 cells of ScF₃(100) on 2 of BaSnO₃(100), with [01-1] along [011], in 34.0 Å² and 90 atoms; the film is strained by +2.3% and +2.3% in the plane and −0.2% along its normal", "values": {"valence_offset_eV": -5.85, "conduction_offset_eV": 0.36, "work_of_separation_J_per_m2": 0.39, "shortest_distance_across_A": 2.15, "interface_dipole_eV": -1.01, "alignment": "straddling (type I), with the lower conduction edge in BaSnO₃ and the higher valence edge in BaSnO₃"}, "standard_errors": {}, "definitions": {"valence_offset_eV": "The film's valence edge less the substrate's.", "conduction_offset_eV": "The film's conduction edge less the substrate's.", "work_of_separation_J_per_m2": "The energy to part the interface into two relaxed slabs, with the film still strained.", "shortest_distance_across_A": "The shortest distance between an atom of the substrate and one of the film.", "interface_dipole_eV": "How far joining raises the film's levels against the substrate's, from where a common vacuum level puts them."}, "search": ["the learned potential PET-MAD, with D3's dispersion, relaxed 32 placings of 2 pairs of endings, and has a work of separation of 0.49 J/m² for this one", "BaSnO₃ ends, before relaxing and in one cell of its face, in SnO₂, BaO at 2.1 Å", "ScF₃(100) is made neutral by a partly filled outer plane, and ends, before relaxing and in 2 cells of its face, in F, Sc₂F₄ at 2.0 Å"], "other_endings": ["in the same DFT with BaSnO₃ ending in BaO, SnO₂ at 2.1 Å, which ranks 0.17 J/m² behind: valence offset −6.48 eV, conduction offset −0.27 eV, dipole +0.35 eV and work of separation 0.23 J/m², with a bare ionisation energy of 4.93 eV for BaSnO₃ and F–Ba nearest across (its joined cell's furthest atom, of O, moved 0.17 Å)"], "bonding": "shortest distance across 2.15 Å (F–Sn, the film's atom first); contacts within 1.17 times their covalent radii and 0.7 Å of both atoms' shortest: F–Sn 2.9 per nm² at 2.15 Å", "structure": {"cell_A": [[4.123, 4.123, 0.0], [-4.123, 4.123, 0.0], [0.0, 0.0, 53.76]], "symbols": "Ba O Sn O O Ba O Sn O O Ba O Sn O O Ba O Sn O O Ba O Sn O O Ba O Sn O O Ba O Sn O O Ba O Sn O O Ba O Sn O O Ba O Sn O O F Sc F F Sc F F F F Sc F F Sc F F F F Sc F F Sc F F F F Sc F F Sc F F F F Sc F F Sc F F F", "substrate_atoms": 50, "positions_from_the_learned_potential_A": [[-4.12, 4.12, 6.68], [2.06, 2.06, 6.56], [-2.06, 6.18, 8.59], [0.0, 2.06, 8.62], [-2.06, 4.12, 8.62], [-0.0, 8.24, 10.69], [2.06, 2.06, 10.66], [2.06, 2.06, 12.73], [0.0, 2.06, 12.73], [-2.06, 4.12, 12.73], [0.0, 0.0, 14.79], [2.06, 2.06, 14.79], [2.06, 2.06, 16.85], [0.0, 2.06, 16.85], [-2.06, 4.12, 16.85], [0.0, 0.0, 18.91], [2.06, 2.06, 18.91], [-2.06, 6.18, 20.97], [0.0, 2.07, 20.98], [-2.06, 4.12, 20.94], [-0.0, 8.25, 23.09], [-2.02, 6.15, 23.01], [2.06, 2.07, 25.02], [0.01, 2.07, 24.99], [-2.06, 4.14, 25.14], [0.0, 4.12, 6.68], [2.06, 6.18, 6.56], [2.06, 6.18, 8.59], [0.0, 6.18, 8.62], [2.06, 4.12, 8.62], [-0.0, 4.12, 10.69], [2.06, 6.19, 10.66], [-2.06, 2.06, 12.73], [0.0, 6.18, 12.73], [2.06, 4.12, 12.73], [0.0, 4.12, 14.79], [-2.06, 2.06, 14.79], [-2.06, 2.06, 16.85], [0.0, 6.18, 16.85], [2.06, 4.12, 16.85], [0.0, 4.12, 18.91], [-2.06, 2.06, 18.91], [-2.06, 2.07, 20.98], [0.0, 6.18, 20.94], [2.07, 4.13, 20.98], [-0.0, 4.13, 23.09], [-2.1, 2.1, 23.05], [-2.06, 2.07, 25.1], [-0.01, 6.18, 25.14], [2.06, 4.12, 25.0], [-1.58, 5.73, 47.2], [-1.58, 5.7, 45.38], [2.54, 3.69, 45.3], [0.42, 1.57, 45.3], [2.54, 5.7, 45.13], [-1.59, 3.58, 45.32], [0.54, 5.7, 45.3], [-1.58, 5.7, 43.22], [2.54, 5.71, 43.2], [-1.58, 5.7, 41.21], [2.54, 3.64, 41.21], [0.48, 1.57, 41.21], [2.54, 5.7, 41.21], [-1.58, 3.64, 41.21], [0.48, 5.7, 41.21], [-1.58, 5.7, 39.2], [2.54, 5.7, 39.2], [-1.58, 5.7, 37.19], [2.54, 3.64, 37.19], [0.48, 1.57, 37.19], [2.54, 5.7, 37.19], [-1.58, 3.64, 37.19], [0.48, 5.7, 37.19], [-1.58, 5.7, 35.18], [2.54, 5.7, 35.18], [-1.58, 5.7, 33.17], [2.54, 3.64, 33.17], [0.48, 1.57, 33.17], [2.54, 5.7, 33.17], [-1.58, 3.64, 33.17], [0.48, 5.7, 33.17], [-1.64, 5.76, 31.14], [2.58, 5.66, 31.12], [-1.56, 5.67, 29.22], [2.57, 3.57, 28.97], [0.54, 1.54, 28.97], [2.56, 5.67, 29.09], [-1.54, 3.66, 29.18], [0.46, 5.66, 29.17], [-1.84, 1.84, 27.22]], "relaxed_positions_A": [[-4.12, 4.12, 6.68], [2.06, 2.06, 6.56], [-2.06, 6.18, 8.59], [0.0, 2.06, 8.62], [-2.06, 4.12, 8.62], [-0.0, 8.24, 10.69], [2.06, 2.06, 10.66], [2.06, 2.06, 12.73], [0.0, 2.06, 12.73], [-2.06, 4.12, 12.73], [0.0, 0.0, 14.79], [2.06, 2.06, 14.79], [2.06, 2.06, 16.85], [0.0, 2.06, 16.85], [-2.06, 4.12, 16.85], [0.0, 0.0, 18.91], [2.06, 2.06, 18.91], [-2.06, 6.18, 20.96], [-0.0, 2.06, 21.0], [-2.06, 4.12, 20.95], [-0.0, 8.25, 23.08], [-2.02, 6.14, 23.01], [2.06, 2.07, 25.01], [0.01, 2.07, 25.0], [-2.06, 4.14, 25.18], [0.0, 4.12, 6.68], [2.06, 6.18, 6.56], [2.06, 6.18, 8.59], [0.0, 6.18, 8.62], [2.06, 4.12, 8.62], [-0.0, 4.12, 10.69], [2.06, 6.19, 10.66], [-2.06, 2.06, 12.73], [0.0, 6.18, 12.73], [2.06, 4.12, 12.73], [0.0, 4.12, 14.79], [-2.06, 2.06, 14.79], [-2.06, 2.06, 16.85], [0.0, 6.18, 16.85], [2.06, 4.12, 16.85], [0.0, 4.12, 18.91], [-2.06, 2.06, 18.91], [-2.07, 2.07, 20.97], [0.0, 6.19, 20.95], [2.06, 4.13, 21.0], [-0.0, 4.13, 23.08], [-2.11, 2.11, 23.05], [-2.07, 2.07, 25.08], [-0.02, 6.19, 25.17], [2.05, 4.12, 25.0], [-1.58, 5.72, 47.12], [-1.57, 5.69, 45.29], [2.55, 3.68, 45.21], [0.43, 1.56, 45.22], [2.55, 5.69, 45.04], [-1.58, 3.57, 45.23], [0.55, 5.69, 45.21], [-1.58, 5.69, 43.13], [2.55, 5.7, 43.12], [-1.57, 5.69, 41.13], [2.55, 3.63, 41.13], [0.49, 1.56, 41.13], [2.55, 5.69, 41.13], [-1.57, 3.63, 41.13], [0.49, 5.69, 41.13], [-1.57, 5.69, 39.11], [2.55, 5.69, 39.11], [-1.57, 5.69, 37.1], [2.55, 3.63, 37.1], [0.49, 1.56, 37.1], [2.55, 5.69, 37.1], [-1.57, 3.63, 37.1], [0.49, 5.69, 37.1], [-1.57, 5.69, 35.09], [2.55, 5.69, 35.09], [-1.57, 5.69, 33.08], [2.55, 3.63, 33.08], [0.49, 1.56, 33.08], [2.55, 5.69, 33.08], [-1.57, 3.63, 33.08], [0.49, 5.69, 33.08], [-1.62, 5.74, 31.07], [2.6, 5.64, 31.08], [-1.52, 5.63, 29.13], [2.6, 3.55, 28.97], [0.56, 1.51, 28.97], [2.59, 5.64, 29.04], [-1.51, 3.63, 29.19], [0.48, 5.62, 29.19], [-1.85, 1.85, 27.21]], "largest_force_eV_per_A": 0.048}, "notes_on_the_results": {"warnings": ["In the slab of ScF₃, the elements' potentials have shifted from the bulk's by amounts that differ by 0.38 eV, and their mean places its edges.", "ScF₃'s bare levels, and so the dipole, are those of its partly filled plane, and may be far from a real surface's. So may the line-up, where the crystals hardly bond."]}, "run_times": ["structure search with the learned potential PET-MAD and D3 (90 atoms): 157 s on 16 vCPUs (Intel Xeon).", "r²SCAN+rVV10 potentials and edges of a bulk crystal in our DFT code, 2 runs (4 to 5 atoms): 6 to 8 s each on 16 vCPUs (AMD EPYC).", "HSE06 band edges of a bulk crystal in our DFT code, 2 runs (4 to 5 atoms): 5 to 6 s each on 16 vCPUs (AMD EPYC).", "r²SCAN+rVV10 relaxation of a slab in our DFT code, 5 runs (40 to 90 atoms): 41 to 294 s each on 16 vCPUs (AMD EPYC, Intel Xeon).", "r²SCAN+rVV10 single point of a slab in our DFT code, 5 runs (40 to 90 atoms): 13 to 101 s each on 16 vCPUs (AMD EPYC)."]}